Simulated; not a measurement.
{"property": "how strain changes a point defect's energies", "host": "crystalline InGaZnO4 with Ga and Zn ordered", "formula": "InGaZnO4", "defect": "Sn on a site of In paired with a vacancy of Ga", "symbol": "Sn_In–v_Ga", "method": "Plane-wave PAW DFT, in a supercell of 168 sites with one k-point away from Γ, Gaussian smearing of 0.01 eV and no symmetry, at 0 K and without vibrations, dispersion or spin–orbit coupling. Each charge starts from its own lowest site, structure and spin, which a search of many sites, rebonded shapes and random moves had found in r²SCAN and HSE06, without strain and with an older build. HSE06 relaxed the atoms to 0.005 eV/Å without strain, and to 0.01 at each strain of the series. DD-r²SCAN, r²SCAN and HSEsol each moved the atoms again, without strain. Each method has its own lattice and elastic constants, and its cutoff's middle is 510 eV in HSE06, 570 eV in DD-r²SCAN, 570 eV in r²SCAN and 570 eV in HSEsol. DD-r²SCAN is a dielectric-dependent global hybrid on r²SCAN, whose 24.7% of exact exchange is the inverse of r²SCAN's optical permittivity. Each relaxed cell was searched for lower electronic states, with an open shell's net spin held. A strained one starts from the unstrained structure and magnetic order, so another form may come lower under strain. Dipoles come from the stress less the perfect supercell's, averaged over the defect's own symmetry. Charged formation energies have Kumagai and Oba's correction, with r²SCAN's static permittivity and its slope in the strain. Their dipoles take the band edge's own slope, in place of the program's estimated offset.", "known_error": "Against measurements, and as a share of their mean size, HSE06 missed the volumes of 12 dopants in Si, Ge, GaAs and diamond by 20% on average, the pressure shifts of 16 levels in Si, Ge, GaAs and InP by 19%, and the traceless dipoles of 6 defects in Si and diamond by 26%, with every clear sign right. Most of those levels' shifts are largely the band's own. No other host was checked, and so no oxide or nitride.", "definitions": "Strain and stress are positive in tension. The conventional cell's a lies along x and its b in the plane of x and y, and tensors are listed as xx, yy, zz, yz, xz and xy. The elastic dipole is minus the formation energy's slope in the strain, with the atoms' chemical potentials fixed. The relaxation volume is that energy's slope in the pressure, where 1 Å³ is 6.24 meV/GPa. It's the crystal's change of volume at a fixed number of sites. An atom's listed neighbours are only its nearest, and may leave out bonds that are over about a tenth longer. So these volumes and the series leave out the new site that a vacancy's atom may take elsewhere, which its formation volume and enthalpy would include. A charged defect's values depend on where its electrons go, and have the Fermi level tied to the valence band's top unless they name the conduction band. Where a strain splits either edge, dipoles and slopes take its mean, while the series takes the highest valence state and the lowest conduction one. Under biaxial strain the crystal is a film on the named plane with a free face, and under uniaxial stress a bar along the named direction with free sides, both by linear elasticity. The values hold only for the printed form and its copies under the host's symmetry. Any form on an unlike site or along an unlike bond wasn't strained, though it can lie close in energy and have slopes of the other sign.", "notes": ["By the search it can also take the charge +1, +2 and +3, at which it wasn't strained.", "All the methods share a supercell and k-point that needn't have the host's symmetry. Where an unpaired electron has nearly equal orbitals to choose from, that can pick one or turn the dipole.", "r²SCAN has no value for the charge -1, since its spin was shared out differently."], "host_crystal": {"space_group": "P2/m", "a_b_c_Å": {"HSE06": [5.751, 3.292, 8.862], "DD-r²SCAN": [5.718, 3.272, 8.774], "r²SCAN": [5.758, 3.296, 8.828], "HSEsol": [5.709, 3.269, 8.758]}, "β_in_HSE06_degrees": 103.1, "volume_per_atom_Å3": {"HSE06": 11.67, "DD-r²SCAN": 11.42, "r²SCAN": 11.65, "HSEsol": 11.37}, "bulk_modulus_GPa": {"HSE06": 171, "DD-r²SCAN": 189, "r²SCAN": 176, "HSEsol": 187}, "elastic_constants_in_HSE06_GPa": {"C11": 278, "C12": 146, "C13": 133, "C15": 8, "C22": 283, "C23": 132, "C25": -10, "C33": 206, "C35": 2, "C44": 73, "C46": -11, "C55": 71, "C66": 66}, "band_gap_eV": {"HSE06": 3.03, "DD-r²SCAN": 4.2, "r²SCAN": 1.79, "HSEsol": 3.04}, "gap_under_pressure_meV_per_GPa": {"HSE06": 23.1, "DD-r²SCAN": 23.0, "r²SCAN": 19.7, "HSEsol": 22.7}, "dipole_to_add_per_unit_charge_for_the_conduction_band_in_HSE06_eV": [6.1, 8.3, 1.0, 0.0, 0.0, 0.0]}, "states": [{"charge": -1, "net_spin_μB": 1, "structure_in_HSE06": {"point_group_within_0.04_Å": "1", "in_words": "One Sn has 6 O at 2.01 to 2.14 Å, and lies on a site of In, which in the perfect crystal has 6 neighbours at a mean 2.19 Å. A site of Ga, which in the perfect crystal has 5 neighbours at a mean 1.95 Å, is empty, with 4 O at 2.08 to 2.18 Å and 1 O at 2.67 Å from its middle. The host's other largest moves are O by 0.50 Å, O by 0.32 Å and O by 0.31 Å. The largest moments, in μB, are 0.83 on O.", "nearest_atoms_Å": ["Sn -0.47 0.81 -1.54", "O 0.43 -0.73 -0.62", "O -2.29 0.83 -0.56", "O 2.50 -0.81 1.96", "O 1.35 0.89 -2.58", "O 0.41 2.40 -0.45", "O -1.37 2.39 -2.65", "O -1.42 -0.72 -2.69", "O -0.57 1.04 1.93", "O -0.57 -2.69 1.91", "O 0.52 -0.82 4.21"]}, "Bader_charges_and_volumes_in_HSE06": "Sn +2.54 e and 10.1 Å³; the perfect host's Ga +1.99 e and 8.0 Å³; the perfect host's In +1.98 e and 11.6 Å³; the perfect host's O -1.33 e and 13.1 Å³; the perfect host's Zn +1.35 e and 9.8 Å³", "elastic_dipole_eV": {"HSE06": [4.3, 6.9, 2.5, -0.6, 1.0, 0.2], "DD-r²SCAN": [3.9, 6.4, 1.1, -0.6, 1.0, 0.2], "HSEsol": [3.5, 5.9, 0.3, -0.6, 1.0, 0.2]}, "relaxation_volume_Å3": {"HSE06": 3.7, "DD-r²SCAN": 2.7, "HSEsol": 2.2}, "relaxation_volume_with_the_Fermi_level_at_the_conduction_band_Å3": {"HSE06": 0.0, "DD-r²SCAN": -1.0, "HSEsol": -1.4}, "slopes_of_the_formation_energy": {"meV_per_%_of_biaxial_strain": {"(0 0 1)": {"HSE06": -80, "DD-r²SCAN": -89, "HSEsol": -91}}, "meV_per_%_of_strain_under_uniaxial_stress": {"[1 0 0]": {"HSE06": -9, "DD-r²SCAN": -11, "HSEsol": -12}}}}, {"charge": -2, "net_spin_μB": 0, "structure_in_HSE06": {"point_group_within_0.1_Å": "m", "in_words": "One Sn has 6 O at 2.02 to 2.15 Å, and lies on a site of In, which in the perfect crystal has 6 neighbours at a mean 2.19 Å. A site of Ga, which in the perfect crystal has 5 neighbours at a mean 1.96 Å, is empty, with 4 O at 2.12 to 2.21 Å and 1 O at 2.74 Å from its middle. The host's other largest moves are O by 0.56 Å, In by 0.42 Å, O by 0.35 Å and O by 0.34 Å.", "nearest_atoms_Å": ["Sn -0.94 0.00 1.54", "O 0.85 0.00 0.62", "O -1.90 -1.56 0.54", "O -1.90 1.55 0.54", "O -0.09 -1.61 2.58", "O -0.09 1.61 2.57", "O -1.11 0.00 -2.07", "O -2.79 -0.01 2.64", "O 2.00 1.89 -1.91", "O 2.00 -1.90 -1.93", "O 0.89 -0.01 -4.27", "In 0.97 0.00 -6.67"]}, "Bader_charges_and_volumes_in_HSE06": "Sn +2.54 e and 10.2 Å³", "elastic_dipole_eV": {"HSE06": [4.7, 10.1, -0.3, 0.0, 1.2, 0.0], "DD-r²SCAN": [4.3, 9.6, -2.0, 0.0, 1.4, 0.0], "r²SCAN": [2.6, 7.6, -3.5, 0.0, 1.7, 0.0], "HSEsol": [4.0, 9.1, -2.5, 0.0, 1.3, 0.0]}, "relaxation_volume_Å3": {"HSE06": 3.1, "DD-r²SCAN": 2.2, "r²SCAN": 0.9, "HSEsol": 1.9}, "relaxation_volume_with_the_Fermi_level_at_the_conduction_band_Å3": {"HSE06": -4.3, "DD-r²SCAN": -5.2, "r²SCAN": -5.4, "HSEsol": -5.4}, "slopes_of_the_formation_energy": {"meV_per_%_of_biaxial_strain": {"(0 0 1)": {"HSE06": -154, "DD-r²SCAN": -166, "r²SCAN": -146, "HSEsol": -163}}, "meV_per_%_of_strain_under_uniaxial_stress": {"[1 0 0]": {"HSE06": -16, "DD-r²SCAN": -16, "r²SCAN": -12, "HSEsol": -17}}}}], "levels": [{"transition": "(-1/-2)", "notes": ["These charges' lowest forms are different centres, on unlike sites, along unlike axes or with their parts exchanged. So this level and its shifts hold only if the defect can move from one to the other."], "above_the_valence_band_eV": {"HSE06": 1.35, "DD-r²SCAN": 2.0, "HSEsol": 1.25}, "growth_of_its_distance_from_the_valence_band_meV_per_GPa": {"HSE06": -4, "DD-r²SCAN": -3, "HSEsol": -2}, "growth_of_its_distance_from_the_conduction_band_meV_per_GPa": {"HSE06": 27, "DD-r²SCAN": 26, "HSEsol": 25}}], "agreement_of_the_methods": "Each of the defect's volumes and slopes has 3 to 4 methods. Of the 9 that aren't close to zero, they agree on every sign, and their range is a median 23% of the largest size.", "series_in_HSE06": {"hydrostatic_pressure": {"volume_change_%": [-1.5, 0.0, 1.5], "pressure_GPa": [2.68, 0.0, -2.45], "band_gap_eV": [3.092, 3.032, 2.974], "charge_-1": {"change_in_formation_energy_meV": [37, 0, -73], "mean_distance_from_Sn_to_its_6_nearest_O_Å": [2.085, 2.091, 2.097], "mean_distance_from_an_empty_site_of_Ga_to_its_neighbours_Å": [2.209, 2.249, 2.288]}, "charge_-2": {"change_in_formation_energy_meV": [26, 0, -62], "mean_distance_from_Sn_to_its_6_nearest_O_Å": [2.08, 2.087, 2.093], "mean_distance_from_an_empty_site_of_Ga_to_its_neighbours_Å": [2.244, 2.284, 2.326]}, "(-1/-2)_between_different_centres_above_the_valence_band_eV": [1.339, 1.349, 1.36]}, "biaxial_strain_on_(0 0 1)": {"strain_%": [-2.0, -1.0, 0.0, 1.0, 2.0], "stress_GPa": [-5.47, -2.64, 0.0, 2.47, 4.77], "volume_change_per_unit_strain": 0.71, "band_gap_eV": [3.303, 3.166, 3.032, 2.904, 2.783], "rise_of_the_valence_top_beyond_its_mean_slope_meV": [0, 0, 0, -1, -5], "charge_-1": {"change_in_formation_energy_meV": [127, 74, 0, -92, -204], "mean_distance_from_Sn_to_its_6_nearest_O_Å": [2.076, 2.084, 2.091, 2.098, 2.105], "mean_distance_from_an_empty_site_of_Ga_to_its_neighbours_Å": [2.229, 2.239, 2.249, 2.259, 2.269]}, "charge_-2": {"change_in_formation_energy_meV": [265, 145, 0, -168, -357], "mean_distance_from_Sn_to_its_6_nearest_O_Å": [2.07, 2.078, 2.087, 2.095, 2.104], "mean_distance_from_an_empty_site_of_Ga_to_its_neighbours_Å": [2.261, 2.273, 2.284, 2.296, 2.308]}, "(-1/-2)_between_different_centres_above_the_valence_band_eV": [1.487, 1.42, 1.349, 1.273, 1.197]}, "uniaxial_stress_along_[1 0 0]": {"strain_%": [-1.0, 0.0, 1.0], "stress_GPa": [-1.73, 0.0, 1.7], "volume_change_per_unit_strain": 0.24, "band_gap_eV": [3.063, 3.032, 3.002], "charge_-1": {"change_in_formation_energy_meV": [7, 0, -13], "mean_distance_from_Sn_to_its_6_nearest_O_Å": [2.089, 2.091, 2.094], "mean_distance_from_an_empty_site_of_Ga_to_its_neighbours_Å": [2.243, 2.249, 2.254]}, "charge_-2": {"change_in_formation_energy_meV": [15, 0, -22], "mean_distance_from_Sn_to_its_6_nearest_O_Å": [2.084, 2.087, 2.09], "mean_distance_from_an_empty_site_of_Ga_to_its_neighbours_Å": [2.282, 2.284, 2.287]}, "(-1/-2)_between_different_centres_above_the_valence_band_eV": [1.357, 1.349, 1.341]}}, "run_times": ["HSE06 relaxation and search for lower states of the perfect supercell, in the DFT code (168 atoms): 39 s on one H100.", "HSE06 relaxation and search for lower states, in the DFT code, 2 runs (167 atoms): 31 to 61 s each on one H200.", "HSE06 relaxations and searches for lower states under strain of the perfect supercell, in the DFT code, 3 runs (168 atoms): 62 to 110 s each on one H200.", "HSE06 relaxations and searches for lower states under strain, in the DFT code, 2 runs (167 atoms): 216 to 276 s each on one H200.", "DD-r²SCAN relaxation and search for lower states of the perfect supercell, in the DFT code (168 atoms): 48 s on one H200.", "DD-r²SCAN relaxation and search for lower states, in the DFT code, 2 runs (167 atoms): 48 to 61 s each on one H200.", "r²SCAN relaxation and search for lower states of the perfect supercell, in the DFT code (168 atoms): 88 s on 16 vCPUs (AMD EPYC).", "r²SCAN relaxation and search for lower states, in the DFT code, 2 runs (167 atoms): 146 to 743 s each on 16 vCPUs (AMD EPYC).", "HSEsol relaxation and search for lower states of the perfect supercell, in the DFT code (168 atoms): 53 s on one H200.", "HSEsol relaxation and search for lower states, in the DFT code, 2 runs (167 atoms): 51 to 72 s each on one H200."]}